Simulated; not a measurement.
{"material": "I4/mmm WSi₂(101) on Cmc2₁ Al₄CO₄(010)", "family": "metals on semiconductors and insulators", "design": {"substrate": "Al4CO4", "film": "WSi2", "fit": 1}, "method": "One abrupt interface between two stoichiometric slabs in vacuum, at 0 K, with the film strained to the substrate. Each crystal was relaxed beforehand in r²SCAN+rVV10 in VASP. The learned potential PET-MAD ranked its faces and endings, and with D3 chose the arrangement, and but for a ferromagnet set the film's thinning and inner displacements and each slab's far face, which DFT holds as they are. r²SCAN+rVV10 in our DFT code (PAW, 480 eV, dipole correction) relaxed up to 6 Å on each side of the interface, and the same atoms of each slab alone, for up to three pairs of endings. The values are those of the pair with the highest work of separation less what its two cuts cost in the potential. Band edges are those of the unstrained bulk crystals in HSE06, plus any spin–orbit shift from r²SCAN in VASP, lined up by the atoms' potentials in each slab's middle, and followed to the interface along any field there.", "check_against_measurements": {"summary": "The barriers were compared with published measurements on 249 pairs, whatever face was measured and with a pair's two barriers related by its measured gap, and were 0.45 eV off for electrons and 0.53 for holes (root mean square), with the largest misses on wide gaps. Their differences between two substrates under one metal beat predicting none, though for electrons only narrowly without the gaps of over 5 eV, but those between two metals on one substrate didn't: they were 0.44 eV off against 0.38, though 70% of those measured at 0.2 eV or more had the right sign. The works were compared with those of 62 pairs, mostly from liquid drops on ceramics or glass and then raised by 28% (the median by which the solid metals' calculated surface energies exceed their liquids' measured surface tensions), and were 0.76 J/m² too high on average, most of all on nitrides, SiC and diamond, and their differences were worse than predicting none (1.04 against 0.54 J/m²). The dipole is unchecked. Where two metals' barriers were calculated to differ by 0.65 eV or more, the measured difference was typically a third of that, so a ranking of metals is the calculation's, and may not hold in real contacts. The 25 electron barriers that were calculated at 0.6 eV or less, with 1.5 eV or more for holes, were 0.5 eV too low on average. About a fifth of the library was added after this comparison: most of its magnets, ordered alloys and semimetals, every crystal of over 24 atoms, and those with Pr, Nd or a noble gas. Eleven electron barriers with those metals, seven of them Cr's, were then 0.77 eV off, or 0.43 without Cr on BN, which was 2.2 eV too low. Three more were stopped unfinished.", "properties": {"electron barrier": {"bar": "missed, with an error in a change of substrate of 0.63 eV, against a bar of 0.40 and 1.31 for predicting no change", "least_change_taken_as_resolved": "0.65 eV"}, "hole barrier": {"bar": "missed, with an error in a change of substrate of 0.80 eV, against a bar of 0.40 and 1.71 for predicting no change", "least_change_taken_as_resolved": "0.8 eV"}}, "failed": {"a barrier's change between two metals on one substrate": "an error of 0.44 eV, against a bar of 0.40 and 0.38 for predicting no change", "work of separation": "an error in a change of 1.04 J/m², against a bar of 0.45 and 0.54 for predicting no change"}}, "known_limit": "Against measurements of liquid metals on crystals with a gap, this method's works of separation did worse than predicting no change. They are those of ideal, clean faces, and can be many times the measured ones, above all on diamond, SiC and nitrides.", "warnings": ["Nothing tests whether the two crystals would react, or whether this interface could be grown. Other faces, endings or oxygen contents can give very different values."], "caution": "Some of these results are doubtful; see the notes after them.", "substrate": {"formula": "Al4CO4", "space_group": "Cmc2_1", "lattice_lengths_A": [5.732, 8.5, 9.073], "face": "(010)", "cells_in_the_ending": 1, "outer_planes_before_relaxing": "O, Al₂C at 1.1 Å, Al at 1.7 Å, AlO₃ at 2.1 Å", "hse06_gap_eV": 5.21, "spin_orbit_coupling_included": false, "bare_ionisation_energy_eV": 8.25, "bare_electron_affinity_eV": 3.04}, "film": {"formula": "WSi2", "space_group": "I4/mmm", "lattice_lengths_A": [3.204, 3.204, 7.795], "face": "(101)", "cells_in_the_ending": 1, "outer_planes_before_relaxing": "Si, W at 1.0 Å, Si at 2.0 Å, Si at 3.0 Å", "bare_work_function_eV": 5.15}, "fit": "8 cells of WSi₂(101) on 2 of Al₄CO₄(010), with [11-1] along [001], in 104.0 Å² and 276 atoms; the film is strained by +0.6% and −4.3% in the plane and +1.3% along its normal", "values": {"electron_barrier_eV": 1.6, "hole_barrier_eV": 3.61, "work_of_separation_J_per_m2": 1.15, "shortest_distance_across_A": 1.68, "interface_dipole_eV": 0.51}, "standard_errors": {}, "definitions": {"electron_barrier_eV": "The substrate's conduction edge less the Fermi level.", "hole_barrier_eV": "The Fermi level less the substrate's valence edge.", "work_of_separation_J_per_m2": "The energy to part the interface into two relaxed slabs, with the film still strained.", "shortest_distance_across_A": "The shortest distance between an atom of the substrate and one of the film.", "interface_dipole_eV": "How far joining raises the film's levels against the substrate's, from where a common vacuum level puts them."}, "search": ["the learned potential PET-MAD, with D3's dispersion, relaxed 32 placings, and has a work of separation of 1.22 J/m² for this one", "Al₄CO₄ ends, before relaxing and in one cell of its face, in O, Al₂C at 1.1 Å, Al at 1.7 Å, AlO₃ at 2.1 Å", "WSi₂ ends, before relaxing and in one cell of its face, in Si, W at 1.0 Å, Si at 2.0 Å, Si at 3.0 Å"], "other_endings": [], "bonding": "shortest distance across 1.68 Å (Si–O, the film's atom first); contacts within 1.17 times their covalent radii and 0.7 Å of both atoms' shortest: Si–O 1.0 per nm² at 1.68 Å, Si–C 1.9 per nm² at 1.91–1.97 Å, W–O 1.9 per nm² at 2.16–2.30 Å, Si–Al 3.8 per nm² at 2.47–2.64 Å, W–C 1.0 per nm² at 2.57 Å, W–Al 1.9 per nm² at 2.90–3.03 Å", "structure": {"cell_A": [[0.0, 9.073, 0.0], [-11.464, 0.0, 0.0], [0.0, 0.0, 48.0]], "symbols": "O C Al Al Al O O Al O O Al O O Al Al Al O C C O Al Al Al O O Al O O Al O O Al Al Al O C C O Al Al Al O O Al O O Al O O Al Al Al O C C O Al Al Al O O Al O O Al O O Al Al Al O C C O Al Al Al O O Al O O Al O O Al Al Al C O O C Al Al Al O O Al O O Al O O Al Al Al O C C O Al Al Al O O Al O O Al O O Al Al Al O C C O Al Al Al O O Al O O Al O O Al Al Al O C C O Al Al Al O O Al O O Al O O Al Al Al O C C O Al Al Al O O Al O O Al O O Al Al Al C O Si W Si Si W Si Si W Si Si W Si Si W Si Si W Si Si W Si Si W Si Si W Si Si W Si Si W Si Si W Si Si W Si Si W Si Si W Si Si W Si Si W Si Si W Si Si W Si Si W Si Si W Si Si W Si Si W Si Si W Si Si W Si Si W Si Si W Si Si W Si Si W Si Si W Si Si W Si Si W Si", "substrate_atoms": 180, "positions_from_the_learned_potential_A": [[-2.87, 0.69, 7.39], [-0.0, 2.74, 7.9], [-1.54, 1.73, 8.17], [-4.2, 1.73, 8.17], [-2.87, 8.58, 8.84], [-1.37, 0.25, 9.27], [-4.37, 0.25, 9.27], [-11.46, 4.03, 9.21], [-2.87, 2.65, 9.0], [-2.87, 7.09, 9.82], [-5.73, 9.03, 10.28], [-4.36, 4.74, 10.11], [-1.38, 4.73, 10.11], [-2.87, 3.7, 10.39], [-4.18, 6.36, 10.89], [-1.55, 6.36, 10.89], [-5.73, 1.39, 11.33], [-5.73, 7.39, 11.29], [-2.87, 2.95, 12.18], [-2.87, 5.92, 12.1], [-4.41, 1.9, 12.47], [-1.32, 1.9, 12.47], [-5.73, 8.34, 12.99], [-4.27, 0.3, 13.3], [-1.46, 0.3, 13.3], [-2.87, 4.53, 13.34], [-5.73, 2.71, 13.36], [-5.73, 7.24, 14.35], [-2.87, 9.06, 14.38], [-1.46, 4.84, 14.42], [-4.27, 4.84, 14.42], [-5.73, 3.8, 14.72], [-1.31, 6.43, 15.26], [-4.42, 6.43, 15.26], [-2.87, 1.41, 15.51], [-2.87, 7.48, 15.51], [-5.73, 2.94, 16.45], [-5.73, 5.94, 16.46], [-1.55, 1.9, 16.71], [-4.18, 1.9, 16.71], [-2.87, 8.34, 17.24], [-1.4, 0.3, 17.55], [-4.33, 0.3, 17.55], [-5.73, 4.53, 17.59], [-2.87, 2.71, 17.61], [-2.87, 7.24, 18.6], [-5.73, 9.06, 18.63], [-4.33, 4.84, 18.67], [-1.4, 4.84, 18.67], [-2.87, 3.8, 18.97], [-4.18, 6.43, 19.51], [-1.55, 6.43, 19.51], [-5.73, 1.41, 19.76], [-5.73, 7.48, 19.76], [-2.87, 2.94, 20.7], [-2.87, 5.94, 20.71], [-4.42, 1.9, 20.96], [-1.31, 1.9, 20.96], [-5.73, 8.34, 21.49], [-4.27, 0.3, 21.8], [-1.46, 0.3, 21.8], [-2.87, 4.53, 21.84], [-5.73, 2.71, 21.86], [-5.73, 7.24, 22.85], [-2.87, 9.06, 22.88], [-1.46, 4.84, 22.92], [-4.27, 4.84, 22.92], [-5.74, 3.78, 23.22], [-1.31, 6.43, 23.78], [-4.43, 6.43, 23.78], [-2.87, 1.34, 24.09], [-2.87, 7.49, 24.04], [-5.76, 2.85, 24.92], [-5.81, 5.93, 24.95], [-1.55, 1.9, 25.25], [-4.18, 1.85, 25.31], [-2.85, 8.37, 25.78], [-1.38, 0.33, 26.15], [-4.31, 0.3, 26.24], [-5.83, 4.43, 26.0], [-2.85, 2.69, 26.15], [-2.73, 7.17, 27.04], [-0.01, 8.98, 27.18], [-4.34, 4.78, 26.81], [-1.3, 4.77, 27.0], [-2.85, 3.88, 27.46], [-4.12, 6.32, 27.68], [-1.48, 6.24, 28.04], [-5.64, 7.33, 28.33], [-2.96, 5.33, 28.65], [-8.6, 0.69, 7.39], [-5.74, 2.74, 7.9], [-7.27, 1.73, 8.17], [-9.93, 1.73, 8.17], [-8.6, 8.58, 8.84], [-7.1, 0.25, 9.27], [-10.1, 0.25, 9.27], [-5.73, 4.03, 9.21], [-8.6, 2.65, 9.0], [-8.6, 7.09, 9.82], [-0.0, 9.03, 10.28], [-10.09, 4.74, 10.11], [-7.11, 4.73, 10.11], [-8.6, 3.7, 10.39], [-9.91, 6.36, 10.89], [-7.28, 6.36, 10.89], [-0.0, 1.39, 11.33], [-0.0, 7.39, 11.29], [-8.6, 2.95, 12.18], [-8.6, 5.92, 12.1], [-10.14, 1.9, 12.47], [-7.05, 1.9, 12.47], [0.0, 8.34, 12.99], [-10.0, 0.3, 13.3], [-7.19, 0.3, 13.3], [-8.6, 4.53, 13.34], [-11.46, 2.71, 13.36], [0.0, 7.24, 14.35], [-8.6, 9.06, 14.38], [-7.19, 4.84, 14.42], [-10.0, 4.84, 14.42], [0.0, 3.8, 14.72], [-7.04, 6.43, 15.26], [-10.15, 6.43, 15.26], [-8.6, 1.41, 15.51], [-8.6, 7.48, 15.51], [0.0, 2.94, 16.45], [0.0, 5.94, 16.46], [-7.29, 1.9, 16.71], [-9.91, 1.9, 16.71], [-8.6, 8.34, 17.24], [-7.14, 0.3, 17.55], [-10.06, 0.3, 17.55], [0.0, 4.53, 17.59], [-8.6, 2.71, 17.61], [-8.6, 7.24, 18.6], [0.0, 9.06, 18.63], [-10.06, 4.84, 18.67], [-7.14, 4.84, 18.67], [-8.6, 3.8, 18.97], [-9.91, 6.43, 19.51], [-7.29, 6.43, 19.51], [0.0, 1.41, 19.76], [0.0, 7.48, 19.76], [-8.6, 2.94, 20.7], [-8.6, 5.94, 20.71], [-10.15, 1.9, 20.96], [-7.04, 1.9, 20.96], [0.0, 8.34, 21.49], [-10.0, 0.3, 21.8], [-7.19, 0.3, 21.8], [-8.6, 4.53, 21.84], [0.0, 2.71, 21.86], [0.0, 7.24, 22.85], [-8.6, 9.06, 22.88], [-7.19, 4.84, 22.92], [-10.0, 4.84, 22.92], [-11.46, 3.8, 23.21], [-7.06, 6.44, 23.73], [-10.13, 6.44, 23.73], [-8.56, 1.29, 24.18], [-8.6, 7.5, 23.96], [-11.42, 2.89, 24.92], [-11.41, 5.94, 24.94], [-7.25, 1.82, 25.37], [-9.89, 1.86, 25.31], [-8.54, 8.41, 25.67], [-7.05, 0.25, 26.24], [-10.08, 0.26, 26.13], [-11.36, 4.48, 26.02], [-8.59, 2.57, 26.33], [-8.56, 7.12, 26.82], [-5.66, 0.09, 27.5], [-9.97, 4.76, 27.11], [-7.18, 4.73, 27.16], [-8.61, 3.64, 27.75], [-9.87, 6.4, 27.79], [-7.2, 6.43, 27.71], [-11.39, 7.4, 28.24], [-8.51, 6.29, 28.99], [-8.52, 6.38, 40.61], [-7.7, 4.11, 39.6], [-9.76, 5.24, 38.7], [-8.93, 7.5, 37.69], [-8.12, 5.23, 36.67], [-10.17, 6.36, 35.69], [-9.36, 4.11, 34.69], [-8.54, 6.37, 33.73], [-7.73, 4.07, 32.68], [-9.83, 5.24, 31.72], [-6.04, 4.1, 30.8], [-8.08, 5.09, 30.11], [-11.38, 0.71, 40.61], [-10.57, 7.51, 39.6], [-1.16, 8.64, 38.7], [-0.33, 1.83, 37.69], [-10.99, 8.63, 36.67], [-1.57, 0.69, 35.69], [-0.75, 7.51, 34.69], [-11.4, 0.71, 33.7], [-10.59, 7.51, 32.68], [-1.12, 8.68, 31.7], [-8.93, 7.54, 30.83], [-10.87, 8.65, 29.68], [-8.52, 1.85, 40.61], [-7.7, 8.64, 39.6], [-9.76, 0.7, 38.7], [-8.93, 2.96, 37.69], [-8.12, 0.69, 36.67], [-10.17, 1.82, 35.69], [-9.35, 8.65, 34.69], [-8.54, 1.84, 33.69], [-7.7, 8.68, 32.69], [-9.73, 0.71, 31.7], [-6.1, 8.66, 30.69], [-8.19, 0.69, 29.69], [-11.38, 5.25, 40.61], [-10.57, 2.97, 39.6], [-1.16, 4.1, 38.7], [-0.33, 6.37, 37.69], [-10.99, 4.09, 36.67], [-1.57, 5.23, 35.69], [-0.75, 2.98, 34.68], [-11.41, 5.24, 33.68], [-10.6, 2.96, 32.65], [-1.22, 4.1, 31.63], [-8.96, 2.95, 30.67], [-11.07, 4.01, 29.77], [-2.78, 8.65, 40.61], [-1.97, 6.38, 39.6], [-4.03, 7.51, 38.7], [-3.2, 0.7, 37.69], [-2.39, 7.5, 36.67], [-4.44, 8.63, 35.69], [-3.61, 6.38, 34.7], [-2.8, 8.65, 33.72], [-1.97, 6.38, 32.66], [-4.07, 7.51, 31.75], [-0.33, 6.41, 30.64], [-2.45, 7.63, 30.02], [-2.78, 4.11, 40.61], [-1.97, 1.84, 39.6], [-4.03, 2.97, 38.7], [-3.2, 5.23, 37.69], [-2.39, 2.96, 36.67], [-4.44, 4.09, 35.69], [-3.62, 1.85, 34.68], [-2.8, 4.11, 33.69], [-1.98, 1.84, 32.68], [-3.98, 2.98, 31.63], [-0.35, 1.82, 30.74], [-2.44, 2.72, 29.62], [-5.65, 7.52, 40.61], [-4.84, 5.24, 39.6], [-6.89, 6.37, 38.7], [-6.07, 8.64, 37.69], [-5.25, 6.36, 36.67], [-7.31, 7.49, 35.69], [-6.49, 5.23, 34.7], [-5.67, 7.52, 33.71], [-4.85, 5.22, 32.71], [-6.9, 6.4, 31.79], [-3.23, 5.3, 30.76], [-5.37, 6.33, 29.94], [-5.65, 2.98, 40.61], [-4.84, 0.7, 39.6], [-6.89, 1.84, 38.7], [-6.07, 4.1, 37.69], [-5.25, 1.82, 36.67], [-7.31, 2.96, 35.69], [-6.48, 0.72, 34.69], [-5.67, 2.97, 33.7], [-4.88, 0.71, 32.69], [-6.88, 1.82, 31.58], [-3.24, 0.69, 30.83], [-5.2, 1.8, 29.51]], "relaxed_positions_A": [[-2.87, 0.69, 7.39], [-0.0, 2.74, 7.9], [-1.54, 1.73, 8.17], [-4.2, 1.73, 8.17], [-2.87, 8.58, 8.84], [-1.37, 0.25, 9.27], [-4.37, 0.25, 9.27], [-11.46, 4.03, 9.21], [-2.87, 2.65, 9.0], [-2.87, 7.09, 9.82], [-5.73, 9.03, 10.28], [-4.36, 4.74, 10.11], [-1.38, 4.73, 10.11], [-2.87, 3.7, 10.39], [-4.18, 6.36, 10.89], [-1.55, 6.36, 10.89], [-5.73, 1.39, 11.33], [-5.73, 7.39, 11.29], [-2.87, 2.95, 12.18], [-2.87, 5.92, 12.1], [-4.41, 1.9, 12.47], [-1.32, 1.9, 12.47], [-5.73, 8.34, 12.99], [-4.27, 0.3, 13.3], [-1.46, 0.3, 13.3], [-2.87, 4.53, 13.34], [-5.73, 2.71, 13.36], [-5.73, 7.24, 14.35], [-2.87, 9.06, 14.38], [-1.46, 4.84, 14.42], [-4.27, 4.84, 14.42], [-5.73, 3.8, 14.72], [-1.31, 6.43, 15.26], [-4.42, 6.43, 15.26], [-2.87, 1.41, 15.51], [-2.87, 7.48, 15.51], [-5.73, 2.94, 16.45], [-5.73, 5.94, 16.46], [-1.55, 1.9, 16.71], [-4.18, 1.9, 16.71], [-2.87, 8.34, 17.24], [-1.4, 0.3, 17.55], [-4.33, 0.3, 17.55], [-5.73, 4.53, 17.59], [-2.87, 2.71, 17.61], [-2.87, 7.24, 18.6], [-5.73, 9.06, 18.63], [-4.33, 4.84, 18.67], [-1.4, 4.84, 18.67], [-2.87, 3.8, 18.97], [-4.18, 6.43, 19.51], [-1.55, 6.43, 19.51], [-5.73, 1.41, 19.76], [-5.73, 7.48, 19.76], [-2.87, 2.94, 20.7], [-2.87, 5.94, 20.71], [-4.42, 1.9, 20.96], [-1.31, 1.9, 20.96], [-5.73, 8.34, 21.49], [-4.27, 0.3, 21.8], [-1.46, 0.3, 21.8], [-2.87, 4.53, 21.84], [-5.73, 2.71, 21.86], [-5.73, 7.24, 22.85], [-2.87, 9.06, 22.88], [-1.46, 4.84, 22.92], [-4.27, 4.84, 22.92], [-5.74, 3.78, 23.22], [-1.31, 6.43, 23.78], [-4.43, 6.42, 23.78], [-2.87, 1.35, 24.09], [-2.87, 7.49, 24.03], [-5.76, 2.85, 24.91], [-5.81, 5.92, 24.95], [-1.55, 1.91, 25.26], [-4.18, 1.87, 25.31], [-2.85, 8.38, 25.76], [-1.38, 0.33, 26.14], [-4.32, 0.29, 26.22], [-5.83, 4.42, 26.0], [-2.85, 2.68, 26.18], [-2.72, 7.16, 26.99], [-0.03, 8.97, 27.19], [-4.33, 4.76, 26.8], [-1.3, 4.77, 27.01], [-2.85, 3.88, 27.49], [-4.11, 6.3, 27.65], [-1.5, 6.25, 28.01], [-5.63, 7.32, 28.3], [-2.95, 5.36, 28.65], [-8.6, 0.69, 7.39], [-5.74, 2.74, 7.9], [-7.27, 1.73, 8.17], [-9.93, 1.73, 8.17], [-8.6, 8.58, 8.84], [-7.1, 0.25, 9.27], [-10.1, 0.25, 9.27], [-5.73, 4.03, 9.21], [-8.6, 2.65, 9.0], [-8.6, 7.09, 9.82], [-0.0, 9.03, 10.28], [-10.09, 4.74, 10.11], [-7.11, 4.73, 10.11], [-8.6, 3.7, 10.39], [-9.91, 6.36, 10.89], [-7.28, 6.36, 10.89], [-0.0, 1.39, 11.33], [-0.0, 7.39, 11.29], [-8.6, 2.95, 12.18], [-8.6, 5.92, 12.1], [-10.14, 1.9, 12.47], [-7.05, 1.9, 12.47], [0.0, 8.34, 12.99], [-10.0, 0.3, 13.3], [-7.19, 0.3, 13.3], [-8.6, 4.53, 13.34], [-11.46, 2.71, 13.36], [0.0, 7.24, 14.35], [-8.6, 9.06, 14.38], [-7.19, 4.84, 14.42], [-10.0, 4.84, 14.42], [0.0, 3.8, 14.72], [-7.04, 6.43, 15.26], [-10.15, 6.43, 15.26], [-8.6, 1.41, 15.51], [-8.6, 7.48, 15.51], [0.0, 2.94, 16.45], [0.0, 5.94, 16.46], [-7.29, 1.9, 16.71], [-9.91, 1.9, 16.71], [-8.6, 8.34, 17.24], [-7.14, 0.3, 17.55], [-10.06, 0.3, 17.55], [0.0, 4.53, 17.59], [-8.6, 2.71, 17.61], [-8.6, 7.24, 18.6], [0.0, 9.06, 18.63], [-10.06, 4.84, 18.67], [-7.14, 4.84, 18.67], [-8.6, 3.8, 18.97], [-9.91, 6.43, 19.51], [-7.29, 6.43, 19.51], [0.0, 1.41, 19.76], [0.0, 7.48, 19.76], [-8.6, 2.94, 20.7], [-8.6, 5.94, 20.71], [-10.15, 1.9, 20.96], [-7.04, 1.9, 20.96], [0.0, 8.34, 21.49], [-10.0, 0.3, 21.8], [-7.19, 0.3, 21.8], [-8.6, 4.53, 21.84], [0.0, 2.71, 21.86], [0.0, 7.24, 22.85], [-8.6, 9.06, 22.88], [-7.19, 4.84, 22.92], [-10.0, 4.84, 22.92], [-11.46, 3.79, 23.22], [-7.06, 6.44, 23.73], [-10.14, 6.44, 23.74], [-8.57, 1.29, 24.18], [-8.59, 7.5, 23.97], [-11.42, 2.88, 24.92], [-11.4, 5.93, 24.95], [-7.26, 1.82, 25.37], [-9.9, 1.85, 25.32], [-8.55, 8.4, 25.68], [-7.06, 0.25, 26.24], [-10.09, 0.25, 26.14], [-11.37, 4.47, 26.02], [-8.59, 2.55, 26.34], [-8.57, 7.11, 26.82], [-5.66, 0.08, 27.48], [-9.98, 4.74, 27.14], [-7.18, 4.71, 27.15], [-8.6, 3.64, 27.74], [-9.88, 6.39, 27.8], [-7.21, 6.41, 27.7], [-11.4, 7.4, 28.3], [-8.52, 6.26, 28.99], [-8.52, 6.39, 40.67], [-7.71, 4.12, 39.67], [-9.77, 5.25, 38.76], [-8.94, 7.51, 37.75], [-8.13, 5.23, 36.73], [-10.18, 6.37, 35.75], [-9.36, 4.11, 34.73], [-8.55, 6.39, 33.76], [-7.73, 4.1, 32.73], [-9.81, 5.26, 31.73], [-6.04, 4.1, 30.83], [-8.06, 5.11, 30.13], [-11.39, 0.72, 40.67], [-10.57, 7.52, 39.67], [-1.17, 8.65, 38.76], [-0.34, 1.84, 37.75], [-10.99, 8.64, 36.73], [-1.58, 0.7, 35.75], [-0.76, 7.52, 34.74], [-11.4, 0.72, 33.74], [-10.6, 7.52, 32.72], [-1.12, 8.69, 31.7], [-8.93, 7.52, 30.87], [-10.86, 8.68, 29.7], [-8.52, 1.85, 40.67], [-7.71, 8.65, 39.67], [-9.77, 0.71, 38.76], [-8.94, 2.97, 37.75], [-8.13, 0.7, 36.73], [-10.18, 1.83, 35.75], [-9.35, 8.65, 34.74], [-8.54, 1.86, 33.74], [-7.71, 8.69, 32.73], [-9.75, 0.73, 31.72], [-6.1, 8.66, 30.75], [-8.15, 0.68, 29.75], [-11.39, 5.26, 40.67], [-10.57, 2.98, 39.67], [-1.17, 4.11, 38.76], [-0.34, 6.38, 37.75], [-10.99, 4.1, 36.73], [-1.58, 5.23, 35.75], [-0.76, 2.98, 34.73], [-11.41, 5.25, 33.72], [-10.6, 2.98, 32.69], [-1.23, 4.11, 31.63], [-8.94, 2.97, 30.68], [-11.07, 4.01, 29.8], [-2.79, 8.66, 40.67], [-1.98, 6.38, 39.67], [-4.03, 7.51, 38.76], [-3.21, 0.7, 37.75], [-2.39, 7.5, 36.73], [-4.44, 8.64, 35.75], [-3.61, 6.39, 34.74], [-2.8, 8.66, 33.75], [-1.98, 6.41, 32.69], [-4.09, 7.52, 31.76], [-0.31, 6.42, 30.65], [-2.47, 7.63, 30.03], [-2.79, 4.12, 40.67], [-1.98, 1.85, 39.67], [-4.03, 2.98, 38.76], [-3.21, 5.24, 37.75], [-2.39, 2.97, 36.73], [-4.44, 4.1, 35.75], [-3.62, 1.85, 34.73], [-2.8, 4.13, 33.73], [-1.98, 1.86, 32.72], [-3.98, 3.0, 31.65], [-0.33, 1.84, 30.76], [-2.45, 2.73, 29.64], [-5.66, 7.52, 40.67], [-4.84, 5.25, 39.67], [-6.9, 6.38, 38.76], [-6.07, 8.64, 37.75], [-5.26, 6.37, 36.73], [-7.31, 7.5, 35.75], [-6.49, 5.24, 34.74], [-5.68, 7.53, 33.76], [-4.85, 5.26, 32.75], [-6.89, 6.42, 31.8], [-3.23, 5.3, 30.79], [-5.38, 6.34, 29.93], [-5.66, 2.99, 40.67], [-4.84, 0.71, 39.67], [-6.9, 1.84, 38.76], [-6.07, 4.11, 37.75], [-5.26, 1.83, 36.73], [-7.31, 2.96, 35.75], [-6.49, 0.72, 34.74], [-5.68, 2.99, 33.73], [-4.88, 0.73, 32.72], [-6.87, 1.85, 31.62], [-3.23, 0.69, 30.86], [-5.22, 1.78, 29.57]], "largest_force_eV_per_A": 0.046}, "notes_on_the_results": {"warnings": ["Alone, the slab of Al₄CO₄ has states deep in its gap, as a face that isn't fully reconstructed does. Its bare levels, the dipole and the work may therefore be far from a real surface's."]}, "run_times": ["structure search with the learned potential PET-MAD and D3 (276 atoms): 846 s on 16 vCPUs (AMD EPYC).", "r²SCAN+rVV10 potentials and edges of a bulk crystal in our DFT code (18 atoms): 7 s on 16 vCPUs (AMD EPYC).", "HSE06 band edges of a bulk crystal in our DFT code (18 atoms): 10 s on 16 vCPUs (AMD EPYC).", "r²SCAN+rVV10 relaxation of a slab in our DFT code, 3 runs (96 to 276 atoms): 74 to 381 s each on 16 vCPUs (AMD EPYC, Intel Xeon).", "r²SCAN+rVV10 single point of a slab in our DFT code (276 atoms): 277 s on 60 vCPUs (AMD EPYC).", "r²SCAN+rVV10 single point of a slab in our DFT code, 2 runs (96 to 180 atoms): 105 to 203 s each on 16 vCPUs (Intel Xeon)."]}